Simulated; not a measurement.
{"formula": "La4CuGe8", "space_group": "Pmm2", "property": "plasma frequency and Fermi velocity", "method": {"name": "r²SCAN", "program": "The DFT code and BoltzTraP2 26.3.1", "known_error": "In our tests on 28 metals, its plasma frequencies missed the measured ones by 13% in the median and were mostly too high, most of all in the magnets Fe and FeSn, at 1.7 and 2.6 times the measured."}, "notes": ["BoltzTraP2 interpolated the bands from 336 irreducible k-points. The sums over the Fermi surface are at 300 K, without spin–orbit coupling. The plasma frequency is Drude's, unscreened. All electrons are taken to have one mean free path λ, which isn't calculated. Correlations that make electrons heavier are left out."], "values": {"plasma_frequency_eV": 3.59, "rms_fermi_velocity_1e5_m_per_s": 5.61, "resistivity_times_mean_free_path_1e-16_ohm_m2": 24.0, "lowest_plasma_frequency_eV": 0.78, "highest_plasma_frequency_eV": 4.57, "resistivity_times_mean_free_path_along_best_axis_1e-16_ohm_m2": 15.0, "resistivity_times_mean_free_path_along_worst_axis_1e-16_ohm_m2": 303}, "structure": {"cell": {"a": 4.049, "b": 4.205, "c": 17.953}, "sites": [["La", "1a", 0, 0, 0], ["La", "1b", 0, 0.5, 0.5018], ["La", "1c", 0.5, 0, 0.2189], ["La", "1d", 0.5, 0.5, 0.7144], ["Cu", "1a", 0, 0, 0.789], ["Ge", "1a", 0, 0, 0.369], ["Ge", "1a", 0, 0, 0.652], ["Ge", "1b", 0, 0.5, 0.1519], ["Ge", "1b", 0, 0.5, 0.8648], ["Ge", "1c", 0.5, 0, 0.5698], ["Ge", "1c", 0.5, 0, 0.8635], ["Ge", "1d", 0.5, 0.5, 0.0688], ["Ge", "1d", 0.5, 0.5, 0.3529]], "relaxed_in": "r²SCAN", "starting_structure": "a guess, made by putting other elements into another crystal's structure, and relaxing or resizing it with learned potentials"}, "ground_state": {"method": "r²SCAN", "program": "dft", "energy_above_hull_meV_per_atom": 78, "magnetic_order": "none"}, "notes_on_the_results": {"notes": ["The plasma frequency is 4.57 eV along a, 4.14 along b and 0.78 along c, with a root mean square of 3.59. On their own k-mesh, these sums have 0.37 states per eV and atom at the Fermi level.", "The resistivity times λ is 15.0 × 10⁻¹⁶ Ω m² along a, 18.2 along b and 303 along c, with a harmonic mean of 24.0."]}, "run_times": {"this_property": ["r²SCAN single point with band energies, 5 runs (13 atoms, 160 k-points): from 18 s (bands at 140 k-points) to 96 s (bands at 320 k-points) on 16 vCPUs, summing to 4.3 min.", "BoltzTraP2, band interpolation and Boltzmann transport, 3 runs (13 atoms, 7 bands): from 3 s (60 irreducible k-points) to 3 s (336 irreducible k-points) on 4 vCPUs (AMD EPYC), summing to 9 s.", "Together these used 70 vCPU-minutes."]}}